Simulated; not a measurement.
{"material": "P4/nmm LaCuOSe(101) on P6₃mc GaN(10-10)", "family": "junctions of semiconductors and insulators", "design": {"substrate": "GaN", "film": "LaCuOSe", "fit": 1}, "method": "One abrupt interface between two stoichiometric slabs in vacuum, at 0 K, with the film strained to the substrate. Each crystal was relaxed beforehand in r²SCAN+rVV10 in VASP. The learned potential PET-MAD ranked its faces and endings, and with D3 chose the arrangement, and but for a ferromagnet set the film's thinning and inner displacements and each slab's far face, which DFT holds as they are. r²SCAN+rVV10 in our DFT code (PAW, 480 eV, dipole correction) relaxed up to 6 Å on each side of the interface, and the same atoms of each slab alone, for up to three pairs of endings. The values are those of the pair with the highest work of separation less what its two cuts cost in the potential. Band edges are those of the unstrained bulk crystals in HSE06, plus any spin–orbit shift from r²SCAN in VASP, lined up by the atoms' potentials in each slab's middle, and followed to the interface along any field there.", "check_against_measurements": {"summary": "The valence offsets were compared with published measurements on 103 pairs, whatever face was measured, and the conduction offsets on 40, many of them derived from measured gaps. They were 0.91 and 0.93 eV off (root mean square). Half of the valence offsets were within 0.38 eV, but 19 missed by over 1 eV, and the worst by 3.9 eV. Sorted afterwards, those with a face that is said to be made neutral by a partly filled plane, or with a warning of a field, did no better than predicting no change, and those with a gap of over 6 eV were about 1.2 eV off. The work and the dipole are unchecked. About a fifth of the library was added after this comparison: most of its magnets, ordered alloys and semimetals, every crystal of over 24 atoms, and those with Pr, Nd or a noble gas.", "properties": {"valence offset": {"bar": "missed, with a mean error in a change of 0.92 eV, against a bar of 0.35 and 1.76 for predicting no change", "least_change_taken_as_resolved": "0.95 eV"}, "conduction offset": {"bar": "missed, with a mean error in a change of 0.70 eV, against a bar of 0.35 and 1.42 for predicting no change", "least_change_taken_as_resolved": "0.95 eV"}}}, "known_limit": "Where a line on other endings gives only their values, their warnings weren't printed. Such an ending may have a field, charge in its bands, next to no gap or rearranged atoms, as about half of those in a test of junctions did.", "warnings": ["Nothing tests whether the two crystals would react, or whether this interface could be grown. Other faces, endings or oxygen contents can give very different values."], "caution": "Some of these results are doubtful; see the notes after them.", "substrate": {"formula": "GaN", "space_group": "P6_3mc", "lattice_lengths_A": [3.182, 3.182, 5.183], "face": "(10-10)", "cells_in_the_ending": 1, "outer_planes_before_relaxing": "GaN, GaN at 0.9 Å, GaN at 2.8 Å", "hse06_gap_eV": 3.2, "spin_orbit_coupling_included": true, "bare_ionisation_energy_eV": 6.54, "bare_electron_affinity_eV": 3.34}, "film": {"formula": "LaCuOSe", "space_group": "P4/nmm", "lattice_lengths_A": [4.043, 4.043, 8.748], "face": "(101)", "cells_in_the_ending": 1, "outer_planes_before_relaxing": "La, CuO at 0.5 Å, Se at 1.1 Å, Se at 1.7 Å", "hse06_gap_eV": 2.62, "spin_orbit_coupling_included": true, "bare_ionisation_energy_eV": 3.36, "bare_electron_affinity_eV": 0.74}, "fit": "2 cells of LaCuOSe(101) on 5 of GaN(10-10), with [010] along [2-423], in 82.5 Å² and 220 atoms; the film is strained by +4.3% and +1.5% in the plane and −1.8% along its normal", "values": {"valence_offset_eV": 1.64, "conduction_offset_eV": 1.06, "work_of_separation_J_per_m2": 0.99, "shortest_distance_across_A": 1.87, "interface_dipole_eV": -1.54, "alignment": "staggered (type II), with the lower conduction edge in GaN and the higher valence edge in LaCuOSe"}, "standard_errors": {"work_of_separation_J_per_m2": 0.02, "valence_offset_eV": 0.24, "conduction_offset_eV": 0.24, "interface_dipole_eV": 0.57, "shortest_distance_across_A": 0.03}, "definitions": {"valence_offset_eV": "The film's valence edge less the substrate's.", "conduction_offset_eV": "The film's conduction edge less the substrate's.", "work_of_separation_J_per_m2": "The energy to part the interface into two relaxed slabs, with the film still strained.", "shortest_distance_across_A": "The shortest distance between an atom of the substrate and one of the film.", "interface_dipole_eV": "How far joining raises the film's levels against the substrate's, from where a common vacuum level puts them.", "standard_errors": "Rough allowances for tied endings, a field in a slab or charge in r²SCAN's bands. They aren't statistical, and leave out the method's own error."}, "search": ["the learned potential PET-MAD, with D3's dispersion, relaxed 32 placings of 2 pairs of endings, and has a work of separation of 1.05 J/m² for this one", "GaN ends, before relaxing and in one cell of its face, in GaN, GaN at 0.9 Å, GaN at 2.8 Å", "LaCuOSe ends, before relaxing and in one cell of its face, in La, CuO at 0.5 Å, Se at 1.1 Å, Se at 1.7 Å"], "other_endings": ["in the same DFT with LaCuOSe ending in Se, CuO at 0.6 Å, La at 1.1 Å, La at 1.9 Å, which ranks 0.03 J/m² behind: valence offset +1.15 eV, conduction offset +0.57 eV, dipole −0.40 eV and work of separation 0.95 J/m²", "another pair of endings ties with the first, in this ranking or in the potential's alone, so its values could have come first"], "bonding": "shortest distance across 1.87 Å (O–Ga, the film's atom first); contacts within 1.17 times their covalent radii and 0.7 Å of both atoms' shortest: O–Ga 1.2 per nm² at 1.87 Å, Cu–N 1.2 per nm² at 1.97 Å, La–N 4.9 per nm² at 2.53–3.18 Å, Se–Ga 1.2 per nm² at 2.55 Å, Cu–Ga 1.2 per nm² at 2.58 Å, La–Ga 2.4 per nm² at 3.14–3.16 Å", "structure": {"cell_A": [[-6.365, 5.183, 0.0], [-3.182, -10.366, 0.0], [0.0, 0.0, 50.4]], "symbols": "Ga N Ga N Ga N Ga N Ga N Ga N Ga N Ga N Ga N Ga N Ga N Ga N Ga N Ga N Ga N Ga N Ga N Ga N Ga N Ga N Ga N Ga N Ga N Ga N Ga N Ga N Ga N Ga N Ga N Ga N Ga N Ga N Ga N Ga N Ga N Ga N Ga N Ga N Ga N Ga N Ga N Ga N Ga N Ga N Ga N Ga N Ga N Ga N Ga N Ga N Ga N Ga N Ga N Ga N Ga N Ga N Ga N Ga N Ga N Ga N Ga N Ga N Ga N Ga N Ga N Ga N Ga N Ga N Ga N Ga N La Cu O Se Se Cu O La La Cu O Se Se Cu O La La Cu O Se Se Cu O La La Cu O Se Se Cu O La La Cu O Se Se Cu O La La Cu O Se Se Cu O La La Cu O Se Se Cu O La La Cu O Se Se Cu O La La Cu O Se Se Cu O La La Cu O Se Se Cu O La", "substrate_atoms": 140, "positions_from_the_learned_potential_A": [[-3.18, -0.17, 7.27], [-3.18, -1.96, 7.01], [-4.77, -2.58, 7.81], [-4.77, -4.52, 7.89], [-4.77, -0.02, 9.79], [-4.77, -1.96, 9.73], [-6.36, -2.58, 10.64], [-6.37, -4.54, 10.65], [-3.18, -0.0, 12.49], [-3.18, -1.95, 12.49], [-4.77, -2.59, 13.41], [-4.77, -4.54, 13.41], [-4.77, -0.0, 15.25], [-4.77, -1.95, 15.25], [-6.36, -2.59, 16.16], [-6.36, -4.54, 16.16], [-3.18, -0.0, 18.0], [-3.18, -1.95, 18.0], [-4.77, -2.59, 18.92], [-4.77, -4.54, 18.92], [-4.78, 0.01, 20.76], [-4.78, -1.94, 20.77], [-6.38, -2.59, 21.64], [-6.35, -4.54, 21.62], [-3.13, 0.0, 23.55], [-3.14, -1.94, 23.49], [-4.75, -2.67, 24.06], [-4.78, -4.5, 24.39], [-6.37, -5.35, 7.27], [-6.36, -7.14, 7.01], [-4.77, 2.61, 7.81], [-4.77, 0.66, 7.89], [-7.96, -5.2, 9.79], [-4.77, 3.22, 9.73], [-6.36, 2.61, 10.64], [-6.37, 0.65, 10.65], [-6.36, -5.18, 12.49], [-6.36, -7.14, 12.49], [-4.77, 2.59, 13.41], [-4.77, 0.64, 13.41], [-7.96, -5.18, 15.25], [-4.77, 3.23, 15.25], [-6.36, 2.59, 16.16], [-6.36, 0.64, 16.16], [-6.36, -5.18, 18.0], [-6.36, -7.14, 18.0], [-4.77, 2.59, 18.92], [-4.77, 0.64, 18.92], [-7.97, -5.18, 20.75], [-4.79, 3.23, 20.79], [-6.39, 2.58, 21.7], [-6.36, 0.63, 21.72], [-6.35, -5.18, 23.42], [-6.37, -7.12, 23.53], [-4.78, 2.49, 24.24], [-4.73, 0.64, 24.44], [-6.37, 5.01, 7.27], [-6.36, 3.22, 7.01], [-1.59, -2.58, 7.81], [-1.59, -4.52, 7.89], [-1.59, -0.02, 9.79], [-1.59, -1.96, 9.73], [-3.18, -2.58, 10.64], [-3.18, -4.54, 10.65], [-6.36, 5.18, 12.49], [-6.36, 3.23, 12.49], [-1.59, -2.59, 13.41], [-1.59, -4.54, 13.41], [-1.59, -0.0, 15.25], [-1.59, -1.95, 15.25], [-3.18, -2.59, 16.16], [-3.18, -4.54, 16.16], [-6.36, 5.18, 18.0], [-6.36, 3.23, 18.0], [-1.59, -2.59, 18.92], [-1.59, -4.54, 18.92], [-1.58, 0.01, 20.76], [-1.57, -1.94, 20.76], [-3.16, -2.58, 21.62], [-3.19, -4.53, 21.62], [-6.35, 5.17, 23.59], [-6.41, 3.21, 23.63], [-1.65, -2.68, 24.51], [-1.64, -4.58, 24.41], [-3.18, -5.35, 7.27], [-3.18, -7.14, 7.01], [-4.77, -7.76, 7.81], [-1.59, 0.66, 7.89], [-4.77, -5.2, 9.79], [-4.77, -7.14, 9.73], [-6.36, -7.76, 10.64], [-3.18, 0.65, 10.65], [-3.18, -5.18, 12.49], [-3.18, -7.14, 12.49], [-4.77, -7.77, 13.41], [-1.59, 0.64, 13.41], [-4.77, -5.18, 15.25], [-4.77, -7.14, 15.25], [-3.18, 2.59, 16.16], [-3.18, 0.64, 16.16], [-3.18, -5.18, 18.0], [-3.18, -7.14, 18.0], [-4.77, -7.77, 18.92], [-1.59, 0.64, 18.92], [-4.77, -5.18, 20.72], [-4.77, -7.14, 20.77], [-3.19, 2.56, 21.62], [-3.18, 0.63, 21.67], [-3.19, -5.14, 23.43], [-3.22, -7.09, 23.54], [-4.79, -7.95, 24.17], [-1.57, 0.62, 24.4], [-6.37, -0.17, 7.27], [-6.36, -1.96, 7.01], [-7.95, -2.58, 7.81], [-7.96, -4.52, 7.89], [-7.96, -0.02, 9.79], [-7.96, -1.96, 9.73], [-3.18, -7.76, 10.64], [-3.18, -9.72, 10.65], [-6.36, -0.0, 12.49], [-6.36, -1.95, 12.49], [-7.96, -2.59, 13.41], [-7.96, -4.54, 13.41], [-7.96, -0.0, 15.25], [-7.96, -1.95, 15.25], [-3.18, -7.77, 16.16], [-3.18, -9.73, 16.16], [-6.36, -0.0, 18.0], [-6.36, -1.95, 18.0], [-7.96, -2.59, 18.92], [-7.96, -4.54, 18.92], [-7.93, 0.01, 20.75], [-7.97, -1.94, 20.77], [-3.18, -7.8, 21.65], [-3.18, -9.74, 21.69], [-6.38, 0.02, 23.62], [-6.4, -1.94, 23.55], [-8.03, -2.68, 24.38], [-7.9, -4.59, 24.35], [-4.18, 2.03, 43.39], [-3.38, -3.45, 42.4], [-5.17, 4.07, 43.16], [-4.15, -1.14, 42.6], [-4.87, -5.27, 41.91], [-5.68, -3.02, 41.19], [-3.9, 2.38, 41.25], [-7.93, -5.78, 40.82], [-1.98, -1.76, 39.93], [-4.47, -4.8, 39.49], [-6.03, 3.02, 39.47], [-5.14, -2.39, 38.85], [-5.86, -6.49, 38.26], [-6.57, -4.12, 37.71], [-1.8, -1.54, 37.66], [-5.88, 3.22, 37.12], [-3.06, -3.1, 36.4], [-5.54, -6.13, 35.81], [-3.96, -0.94, 35.87], [-6.25, -3.75, 35.26], [-3.8, 2.5, 34.66], [-7.69, -5.49, 34.1], [-2.92, -2.9, 34.06], [-3.81, -0.74, 33.52], [-4.18, -4.47, 32.8], [-6.66, -7.5, 32.21], [-5.08, -2.3, 32.27], [-7.37, -5.12, 31.66], [-1.73, -1.42, 30.97], [-5.63, 3.55, 30.4], [-4.02, -4.24, 30.44], [-4.99, -2.15, 29.88], [-5.29, -5.96, 29.28], [-1.4, -0.77, 28.43], [-6.33, -3.7, 28.7], [-5.26, 4.1, 28.0], [-2.56, -2.41, 26.92], [-4.27, 0.86, 26.34], [-4.96, -5.73, 27.09], [-6.51, -4.3, 26.4], [-1.0, -0.56, 43.39], [-6.57, -0.86, 42.4], [-1.99, 1.48, 43.16], [-7.33, 1.45, 42.6], [-8.05, -2.68, 41.91], [-2.5, -5.61, 41.19], [-0.72, -0.21, 41.25], [-4.74, -8.37, 40.82], [-5.16, 0.83, 39.93], [-7.65, -2.2, 39.49], [-2.85, 0.43, 39.47], [-1.96, -4.98, 38.85], [-9.05, -3.9, 38.26], [-3.39, -6.71, 37.71], [-4.98, 1.06, 37.66], [-2.69, 0.63, 37.12], [-6.25, -0.51, 36.4], [-8.73, -3.54, 35.81], [-7.14, 1.66, 35.87], [-3.07, -6.35, 35.26], [-0.62, -0.09, 34.66], [-4.51, -8.08, 34.1], [-6.1, -0.31, 34.06], [-7.0, 1.85, 33.52], [-7.37, -1.88, 32.8], [-3.48, -10.09, 32.21], [-1.9, -4.89, 32.27], [-4.19, -7.71, 31.66], [-4.9, 1.19, 31.11], [-2.43, 0.93, 30.29], [-7.22, -1.7, 30.51], [-1.69, -4.66, 29.99], [-8.54, -3.18, 29.22], [-4.49, 1.65, 28.72], [-2.91, -6.24, 28.79], [-2.2, 1.45, 27.89], [-6.06, -0.1, 27.67], [-6.65, 2.21, 27.47], [-8.1, -2.44, 26.25], [-2.74, -5.55, 26.5]], "relaxed_positions_A": [[-3.18, -0.17, 7.27], [-3.18, -1.96, 7.01], [-4.77, -2.58, 7.81], [-4.77, -4.52, 7.89], [-4.77, -0.02, 9.79], [-4.77, -1.96, 9.73], [-6.36, -2.58, 10.64], [-6.37, -4.54, 10.65], [-3.18, -0.0, 12.49], [-3.18, -1.95, 12.49], [-4.77, -2.59, 13.41], [-4.77, -4.54, 13.41], [-4.77, -0.0, 15.25], [-4.77, -1.95, 15.25], [-6.36, -2.59, 16.16], [-6.36, -4.54, 16.16], [-3.18, -0.0, 18.0], [-3.18, -1.95, 18.0], [-4.77, -2.59, 18.92], [-4.77, -4.54, 18.92], [-4.78, 0.01, 20.77], [-4.78, -1.94, 20.76], [-6.38, -2.58, 21.65], [-6.36, -4.53, 21.6], [-3.14, 0.01, 23.57], [-3.14, -1.93, 23.49], [-4.74, -2.66, 24.11], [-4.78, -4.5, 24.37], [-6.37, -5.35, 7.27], [-6.36, -7.14, 7.01], [-4.77, 2.61, 7.81], [-4.77, 0.66, 7.89], [-7.96, -5.2, 9.79], [-4.77, 3.22, 9.73], [-6.36, 2.61, 10.64], [-6.37, 0.65, 10.65], [-6.36, -5.18, 12.49], [-6.36, -7.14, 12.49], [-4.77, 2.59, 13.41], [-4.77, 0.64, 13.41], [-7.96, -5.18, 15.25], [-4.77, 3.23, 15.25], [-6.36, 2.59, 16.16], [-6.36, 0.64, 16.16], [-6.36, -5.18, 18.0], [-6.36, -7.14, 18.0], [-4.77, 2.59, 18.92], [-4.77, 0.64, 18.92], [-7.97, -5.18, 20.76], [-4.79, 3.23, 20.78], [-6.39, 2.58, 21.72], [-6.36, 0.63, 21.71], [-6.35, -5.17, 23.42], [-6.37, -7.11, 23.52], [-4.77, 2.52, 24.31], [-4.74, 0.65, 24.42], [-6.37, 5.01, 7.27], [-6.36, 3.22, 7.01], [-1.59, -2.58, 7.81], [-1.59, -4.52, 7.89], [-1.59, -0.02, 9.79], [-1.59, -1.96, 9.73], [-3.18, -2.58, 10.64], [-3.18, -4.54, 10.65], [-6.36, 5.18, 12.49], [-6.36, 3.23, 12.49], [-1.59, -2.59, 13.41], [-1.59, -4.54, 13.41], [-1.59, -0.0, 15.25], [-1.59, -1.95, 15.25], [-3.18, -2.59, 16.16], [-3.18, -4.54, 16.16], [-6.36, 5.18, 18.0], [-6.36, 3.23, 18.0], [-1.59, -2.59, 18.92], [-1.59, -4.54, 18.92], [-1.58, 0.01, 20.77], [-1.57, -1.95, 20.76], [-3.16, -2.58, 21.63], [-3.19, -4.53, 21.61], [-6.35, 5.17, 23.61], [-6.41, 3.21, 23.62], [-1.65, -2.68, 24.54], [-1.65, -4.58, 24.39], [-3.18, -5.35, 7.27], [-3.18, -7.14, 7.01], [-4.77, -7.76, 7.81], [-1.59, 0.66, 7.89], [-4.77, -5.2, 9.79], [-4.77, -7.14, 9.73], [-6.36, -7.76, 10.64], [-3.18, 0.65, 10.65], [-3.18, -5.18, 12.49], [-3.18, -7.14, 12.49], [-4.77, -7.77, 13.41], [-1.59, 0.64, 13.41], [-4.77, -5.18, 15.25], [-4.77, -7.14, 15.25], [-3.18, 2.59, 16.16], [-3.18, 0.64, 16.16], [-3.18, -5.18, 18.0], [-3.18, -7.14, 18.0], [-4.77, -7.77, 18.92], [-1.59, 0.64, 18.92], [-4.77, -5.18, 20.73], [-4.78, -7.14, 20.76], [-3.2, 2.56, 21.64], [-3.19, 0.63, 21.67], [-3.2, -5.13, 23.44], [-3.22, -7.09, 23.52], [-4.79, -7.93, 24.2], [-1.57, 0.64, 24.37], [-6.37, -0.17, 7.27], [-6.36, -1.96, 7.01], [-7.95, -2.58, 7.81], [-7.96, -4.52, 7.89], [-7.96, -0.02, 9.79], [-7.96, -1.96, 9.73], [-3.18, -7.76, 10.64], [-3.18, -9.72, 10.65], [-6.36, -0.0, 12.49], [-6.36, -1.95, 12.49], [-7.96, -2.59, 13.41], [-7.96, -4.54, 13.41], [-7.96, -0.0, 15.25], [-7.96, -1.95, 15.25], [-3.18, -7.77, 16.16], [-3.18, -9.73, 16.16], [-6.36, -0.0, 18.0], [-6.36, -1.95, 18.0], [-7.96, -2.59, 18.92], [-7.96, -4.54, 18.92], [-7.94, 0.01, 20.76], [-7.97, -1.94, 20.76], [-3.18, -7.8, 21.66], [-3.18, -9.74, 21.68], [-6.39, 0.02, 23.62], [-6.39, -1.93, 23.53], [-8.02, -2.68, 24.36], [-7.9, -4.58, 24.32], [-4.19, 2.01, 43.45], [-3.39, -3.47, 42.45], [-5.17, 4.05, 43.22], [-4.15, -1.16, 42.65], [-4.87, -5.29, 41.97], [-5.68, -3.04, 41.24], [-3.9, 2.36, 41.31], [-7.93, -5.8, 40.87], [-1.98, -1.78, 39.98], [-4.47, -4.82, 39.55], [-6.03, 3.0, 39.53], [-5.14, -2.41, 38.91], [-5.86, -6.51, 38.32], [-6.57, -4.14, 37.76], [-1.8, -1.56, 37.71], [-5.88, 3.2, 37.18], [-3.07, -3.12, 36.46], [-5.55, -6.15, 35.87], [-3.96, -0.96, 35.92], [-6.26, -3.77, 35.32], [-3.8, 2.48, 34.71], [-7.69, -5.51, 34.16], [-2.92, -2.92, 34.11], [-3.81, -0.76, 33.57], [-4.19, -4.49, 32.85], [-6.67, -7.52, 32.26], [-5.08, -2.32, 32.32], [-7.38, -5.14, 31.72], [-1.72, -1.44, 31.01], [-5.58, 3.52, 30.44], [-4.02, -4.25, 30.46], [-4.98, -2.16, 29.93], [-5.28, -5.97, 29.3], [-1.38, -0.8, 28.56], [-6.33, -3.72, 28.71], [-5.27, 4.12, 28.04], [-2.51, -2.4, 26.93], [-4.37, 0.97, 26.33], [-4.95, -5.74, 27.07], [-6.55, -4.35, 26.44], [-1.0, -0.58, 43.45], [-6.57, -0.88, 42.45], [-1.99, 1.46, 43.22], [-7.33, 1.43, 42.65], [-8.05, -2.7, 41.97], [-2.5, -5.63, 41.24], [-0.72, -0.23, 41.31], [-4.75, -8.39, 40.87], [-5.16, 0.82, 39.98], [-7.65, -2.22, 39.55], [-2.85, 0.41, 39.53], [-1.96, -5.0, 38.91], [-9.05, -3.92, 38.32], [-3.39, -6.73, 37.76], [-4.98, 1.04, 37.71], [-2.7, 0.61, 37.18], [-6.25, -0.53, 36.46], [-8.73, -3.56, 35.87], [-7.14, 1.64, 35.92], [-3.07, -6.37, 35.32], [-0.62, -0.11, 34.71], [-4.51, -8.1, 34.16], [-6.1, -0.33, 34.11], [-7.0, 1.83, 33.57], [-7.37, -1.9, 32.85], [-3.48, -10.11, 32.26], [-1.9, -4.91, 32.32], [-4.19, -7.73, 31.72], [-4.91, 1.17, 31.15], [-2.45, 0.91, 30.35], [-7.22, -1.72, 30.54], [-1.68, -4.68, 30.04], [-8.56, -3.21, 29.29], [-4.48, 1.61, 28.76], [-2.91, -6.26, 28.81], [-2.21, 1.42, 27.95], [-6.07, -0.13, 27.67], [-6.55, 2.22, 27.46], [-8.09, -2.43, 26.22], [-2.73, -5.57, 26.54]], "largest_force_eV_per_A": 0.02}, "notes_on_the_results": {"warnings": ["In the slab of LaCuOSe, the elements' potentials have shifted from the bulk's by amounts that differ by 0.49 eV, and their mean places its edges.", "The interface has rearranged, moving an atom of Cu in LaCuOSe by 1.8 Å. The work includes that, and another search could end elsewhere."]}, "run_times": ["structure search with the learned potential PET-MAD and D3 (220 atoms): 418 s on 16 vCPUs (AMD EPYC).", "r²SCAN+rVV10 potentials and edges of a bulk crystal in our DFT code, 2 runs (4 to 8 atoms): 5 to 6 s each on 16 vCPUs (AMD EPYC, Intel Xeon).", "HSE06 band edges of a bulk crystal in our DFT code, 2 runs (4 to 8 atoms): 9 to 14 s each on 16 vCPUs (Intel Xeon).", "r²SCAN+rVV10 relaxation of a slab in our DFT code, 5 runs (80 to 220 atoms): 81 to 2,246 s each on 16 vCPUs (AMD EPYC, Intel Xeon).", "r²SCAN+rVV10 single point of a slab in our DFT code, 5 runs (80 to 220 atoms): 60 to 973 s each on 16 vCPUs (AMD EPYC, Intel Xeon)."]}